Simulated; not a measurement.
{"material": "Pm-3n Nb₃Sn(100) on Fm-3m MnSe(100)", "family": "metals on semiconductors and insulators", "design": {"substrate": "MnSe", "film": "Nb3Sn", "fit": 1}, "method": "One abrupt interface between two stoichiometric slabs in vacuum, at 0 K, with the film strained to the substrate. Indices are on the axes of each space group's standard setting. Each crystal was relaxed beforehand in r²SCAN+rVV10 in VASP. The learned potential PET-MAD ranked its faces and endings, and with D3 chose the arrangement, and but for magnetic metals and some other magnets set the film's thinning and inner displacements and each slab's far face, which DFT holds as they are. r²SCAN+rVV10 in our DFT code (PAW, 480 eV, dipole correction) relaxed up to 6 Å on each side of the interface, and the same atoms of each slab alone, for up to three pairs of endings. The values are those of the pair with the highest work of separation less the cost of its two cuts, which is the potential's less what the bare slabs gain in DFT. Band edges are those of the unstrained bulk crystals in HSE06, plus any spin–orbit shift from r²SCAN in VASP, lined up by the atoms' potentials in each slab's middle, and followed to the interface along any field there.", "check_against_measurements": {"summary": "The barriers were compared with published measurements on 249 pairs, whatever face was measured and with a pair's two barriers related by its measured gap, and were 0.45 eV off for electrons and 0.53 for holes (root mean square), with the largest misses on wide gaps. Their differences between two substrates under one metal beat predicting none, though for electrons only narrowly without the gaps of over 5 eV, but those between two metals on one substrate didn't: they were 0.44 eV off against 0.38, though 70% of those measured at 0.2 eV or more had the right sign. The works were compared with those of 62 pairs, mostly from liquid drops on ceramics or glass and then raised by 28% (the median by which the solid metals' calculated surface energies exceed their liquids' measured surface tensions), and were 0.76 J/m² too high on average, most of all on nitrides, SiC and diamond, and their differences were worse than predicting none (1.04 against 0.54 J/m²). The dipole is unchecked. Where two metals' barriers were calculated to differ by 0.65 eV or more, the measured difference was typically a third of that, so a ranking of metals is the calculation's, and may not hold in real contacts. The 25 electron barriers that were calculated at 0.6 eV or less, with 1.5 eV or more for holes, were 0.5 eV too low on average. About a fifth of the library was added after this comparison: most of its magnets, ordered alloys and semimetals, every crystal of over 24 atoms, and those with Pr, Nd or a noble gas. Eleven electron barriers with those metals, seven of them Cr's, were then 0.77 eV off, or 0.43 without Cr on BN, which was 2.2 eV too low. Three more were stopped unfinished.", "properties": {"electron barrier": {"bar": "missed, with an error in a change of substrate of 0.63 eV, against a bar of 0.40 and 1.31 for predicting no change", "least_change_taken_as_resolved": "0.65 eV"}, "hole barrier": {"bar": "missed, with an error in a change of substrate of 0.80 eV, against a bar of 0.40 and 1.71 for predicting no change", "least_change_taken_as_resolved": "0.8 eV"}}, "failed": {"a barrier's change between two metals on one substrate": "an error of 0.44 eV, against a bar of 0.40 and 0.38 for predicting no change", "work of separation": "an error in a change of 1.04 J/m², against a bar of 0.45 and 0.54 for predicting no change"}}, "known_limit": "Against measurements of liquid metals on crystals with a gap, this method's works of separation did worse than predicting no change. They are those of ideal, clean faces, and can be many times the measured ones, above all on diamond, SiC and nitrides. Our DFT code often warns that a k-mesh, which is shifted off Γ, lacks the crystal's symmetry. For 107 bulk crystals with that warning, the HSE06 gaps were within 0.1 eV of VASP's. Its effect on the slabs is untested.", "warnings": ["HSE06 can miss a magnet's gap by over 1 eV. It makes those of iron(III)'s and chromium(III)'s oxides too wide, and those of manganese(II)'s compounds too narrow.", "Nothing tests how far the two crystals would react in time, or whether this interface could be grown. Other faces, endings or oxygen contents can give very different values."], "substrate": {"formula": "MnSe", "space_group": "Fm-3m", "lattice_lengths_A": [5.398, 5.398, 5.398], "face": "(100)", "cells_in_the_ending": 1, "outer_planes_before_relaxing": "Mn₂Se₂, Mn₂Se₂ at 2.7 Å", "on_the_relaxed_bare_face": "each element's outermost atom lies at a depth of 0.0 Å for Se and 0.3 Å for Mn", "space_group_note": "The group is that without the spins. The cell was relaxed in a magnetic order of lower symmetry.", "hse06_gap_eV": 2.2, "r2scan_rvv10_gap_without_spin_orbit_coupling_eV": 1.45, "spin_orbit_coupling_included": true, "bare_ionisation_energy_eV": 4.96, "bare_electron_affinity_eV": 2.76}, "film": {"formula": "Nb3Sn", "space_group": "Pm-3n", "lattice_lengths_A": [5.291, 5.291, 5.291], "face": "(100)", "cells_in_the_ending": 1, "outer_planes_before_relaxing": "Nb₂Sn, Nb at 1.3 Å, Nb₂Sn at 2.6 Å", "on_the_relaxed_bare_face": "each element's outermost atom lies at a depth of 0.0 Å for Sn and 0.4 Å for Nb", "note": "The lattice lengths are the unstrained crystal's, and the bare levels the strained film's.", "bare_work_function_eV": 4.31}, "fit": "2 cells of Nb₃Sn(100) on 2 of MnSe(100), with [01-1] along [01-1], in 58.3 Å² and 112 atoms; the film is strained by +2.1% and +2.0% in the plane and −1.5% along its normal", "values": {"electron_barrier_eV": 0.93, "hole_barrier_eV": 1.27, "work_of_separation_J_per_m2": 1.65, "shortest_distance_across_A": 2.8, "interface_dipole_eV": 0.62}, "standard_errors": {"work_of_separation_J_per_m2": 0.03, "electron_barrier_eV": 0.05, "hole_barrier_eV": 0.05, "interface_dipole_eV": 0.36, "shortest_distance_across_A": 0.16}, "definitions": {"electron_barrier_eV": "The substrate's conduction edge less the Fermi level.", "hole_barrier_eV": "The Fermi level less the substrate's valence edge.", "work_of_separation_J_per_m2": "The energy to part the interface into two relaxed slabs, with the film still strained.", "shortest_distance_across_A": "The shortest distance between an atom of the substrate and one of the film.", "interface_dipole_eV": "How far joining raises the film's levels against the substrate's, from where a common vacuum level puts them.", "standard_errors": "Rough allowances for tied endings, a field in a slab, charge in r²SCAN's bands or a semimetal's gap on the k-mesh. They aren't statistical, and leave out the method's own error."}, "search": ["the learned potential PET-MAD, with D3's dispersion, relaxed 32 placings of 2 pairs of endings, and has a work of separation of 1.43 J/m² for this one", "MnSe ends, before relaxing and in one cell of its face, in Mn₂Se₂, Mn₂Se₂ at 2.7 Å", "Nb₃Sn ends, before relaxing and in one cell of its face, in Nb₂Sn, Nb at 1.3 Å, Nb₂Sn at 2.6 Å", "the potential has no spin, and was given Mg in place of Mn"], "other_endings": ["in the same DFT with Nb₃Sn ending in Nb, Nb₂Sn at 1.3 Å, Nb at 2.6 Å, which ranks 0.10 J/m² behind: electron barrier 1.03 eV, hole barrier 1.17 eV, dipole −0.09 eV and work of separation 1.59 J/m², with a bare work function of 3.69 eV for Nb₃Sn and Nb–Se nearest across (its joined cell's furthest atom, of Se, moved 0.74 Å)", "another pair of endings ties with the first, in this ranking or in the potential's alone, so its values could have come first"], "bonding": "shortest distance across 2.80 Å (Nb–Se, the film's atom first); contacts within 1.17 times their covalent radii and 0.7 Å of both atoms' shortest: Nb–Se 13.7 per nm² at 2.80–2.89 Å, Sn–Mn 3.4 per nm² at 2.81 Å, Nb–Mn 17.2 per nm² at 2.89–3.32 Å, Sn–Se 3.4 per nm² at 2.98 Å", "magnetism": ["bulk MnSe is antiferromagnetic, with 4.4 µB on Mn, which came lowest from 3 collinear starts in VASP's r²SCAN before it was relaxed, by 59 meV for each magnetic atom; longer and non-collinear orders weren't tried, and the real crystal's may differ", "in our DFT code's spheres, which differ from VASP's, its magnetic atoms nearest the interface have 4.1 µB on Mn, against 4.3 µB on Mn at the bare face; inside the slab they have 4.3 to 4.4 µB on Mn", "MnSe's cells are counted as magnetic ones, and its slab's moments needn't cancel", "MnSe's spin–orbit shifts are for one arbitrary direction of its spins", "with spins started as in the bulk, the joined cell has 0.0 µB, and its parts 0.0"], "moments_of_the_structures_atoms_bohr_magnetons": [4.36, 0.02, -4.36, -0.02, 4.38, -0.01, -4.38, 0.01, 4.36, 0.0, -4.36, -0.0, 4.35, -0.0, -4.35, 0.0, 4.35, -0.0, -4.35, -0.0, 4.35, -0.0, -4.35, -0.0, 4.36, 0.0, -4.34, 0.0, 4.31, -0.0, -4.34, 0.01, 4.1, -0.0, -4.1, 0.01, 4.36, 0.02, -4.36, -0.02, 4.38, -0.01, -4.38, 0.01, 4.36, 0.0, -4.36, -0.0, 4.35, -0.0, -4.35, 0.0, 4.35, 0.0, -4.35, 0.0, 4.35, 0.0, -4.35, 0.0, 4.34, -0.0, -4.36, -0.0, 4.34, -0.01, -4.31, 0.0, 4.14, -0.01, -4.14, 0.0, -0.45, 0.01, -0.0, 0.0, 0.07, 0.0, 0.0, 0.0, -0.02, 0.0, -0.0, 0.0, -0.02, 0.0, -0.01, -0.0, 0.1, -0.07, -0.01, -0.02, 0.45, -0.01, -0.0, -0.0, -0.07, -0.0, -0.0, -0.0, 0.02, -0.0, 0.0, -0.0, 0.02, -0.0, 0.01, 0.0, -0.1, 0.07, 0.01, 0.02], "structure": {"cell_A": [[0.0, 7.63, 0.0], [-7.639, 0.0, 0.0], [0.0, 0.0, 50.4]], "symbols": "Mn Se Mn Se Mn Se Mn Se Mn Se Mn Se Mn Se Mn Se Mn Se Mn Se Mn Se Mn Se Mn Se Mn Se Mn Se Mn Se Mn Se Mn Se Mn Se Mn Se Mn Se Mn Se Mn Se Mn Se Mn Se Mn Se Mn Se Mn Se Mn Se Mn Se Mn Se Mn Se Mn Se Mn Se Mn Se Mn Se Nb Nb Nb Sn Nb Nb Nb Sn Nb Nb Nb Sn Nb Nb Nb Sn Nb Nb Nb Sn Nb Nb Nb Sn Nb Nb Nb Sn Nb Nb Nb Sn Nb Nb Nb Sn Nb Nb Nb Sn", "substrate_atoms": 72, "positions_from_the_learned_potential_A": [[-3.82, 7.61, 7.57], [-1.91, 1.88, 7.35], [-3.82, 3.79, 7.57], [-1.91, 5.69, 7.35], [-1.91, 1.88, 10.1], [-3.82, 3.79, 10.21], [-1.91, 5.7, 10.1], [-3.82, 7.6, 10.21], [-3.82, 3.79, 12.91], [-1.91, 5.7, 12.91], [-3.82, 7.6, 12.91], [-1.91, 1.88, 12.91], [-1.91, 5.7, 15.61], [-3.82, 7.61, 15.61], [-1.91, 1.88, 15.61], [-3.82, 3.79, 15.61], [-3.82, 7.61, 18.31], [-1.91, 1.89, 18.31], [-3.82, 3.8, 18.31], [-1.91, 5.7, 18.31], [-1.91, 1.89, 21.01], [-3.82, 3.8, 21.01], [-1.91, 5.71, 21.01], [-3.82, 7.62, 21.01], [-3.82, 3.81, 23.71], [-1.91, 5.71, 23.71], [-3.82, 7.62, 23.71], [-1.91, 1.9, 23.71], [-1.96, 5.76, 26.35], [-3.86, 0.03, 26.47], [-1.86, 1.85, 26.39], [-3.78, 3.77, 26.57], [-3.9, 0.06, 29.05], [-1.82, 1.81, 29.37], [-0.08, 3.88, 29.05], [-2.02, 5.83, 29.18], [-0.0, 7.61, 7.57], [-5.73, 1.88, 7.35], [-0.0, 3.79, 7.57], [-5.73, 5.69, 7.35], [-5.73, 1.88, 10.1], [-0.0, 3.79, 10.21], [-5.73, 5.7, 10.1], [-0.0, 7.6, 10.21], [-7.64, 3.79, 12.91], [-5.73, 5.7, 12.91], [-7.64, 7.6, 12.91], [-5.73, 1.88, 12.91], [-5.73, 5.7, 15.61], [-7.64, 7.61, 15.61], [-5.73, 1.88, 15.61], [-7.64, 3.79, 15.61], [-7.64, 7.61, 18.31], [-5.73, 1.89, 18.31], [-7.64, 3.8, 18.31], [-5.73, 5.7, 18.31], [-5.73, 1.89, 21.01], [-7.64, 3.8, 21.01], [-5.73, 5.71, 21.01], [-7.64, 7.62, 21.01], [-7.64, 3.81, 23.71], [-5.73, 5.71, 23.71], [-7.64, 7.62, 23.71], [-5.73, 1.9, 23.71], [-5.68, 5.67, 26.39], [-7.6, 7.58, 26.57], [-5.78, 1.95, 26.35], [-0.04, 3.85, 26.47], [-7.47, 7.45, 29.3], [-5.84, 2.01, 29.18], [-3.65, 3.64, 29.3], [-5.64, 5.62, 29.37], [-2.79, 2.78, 43.05], [-1.78, 7.59, 41.81], [-7.6, 1.77, 41.82], [-4.69, 0.86, 42.14], [-2.78, 2.76, 40.67], [-3.72, 7.52, 39.38], [-1.84, 5.64, 39.38], [-0.87, 0.86, 39.24], [-2.78, 2.77, 38.02], [-1.84, 7.52, 36.71], [-7.53, 1.83, 36.72], [-4.69, 0.86, 36.72], [-2.8, 2.79, 35.36], [-3.7, 7.5, 34.17], [-1.85, 5.66, 34.16], [-0.89, 0.88, 34.1], [-2.82, 2.82, 32.71], [-1.84, 7.54, 31.52], [-7.56, 1.83, 31.52], [-4.67, 0.85, 31.72], [-6.61, 6.59, 43.05], [-5.6, 3.77, 41.81], [-3.78, 5.58, 41.82], [-0.87, 4.68, 42.14], [-6.6, 6.58, 40.67], [-7.54, 3.7, 39.38], [-5.66, 1.83, 39.38], [-4.69, 4.67, 39.24], [-6.6, 6.58, 38.02], [-5.66, 3.71, 36.71], [-3.71, 5.64, 36.72], [-0.87, 4.68, 36.72], [-6.62, 6.6, 35.36], [-7.52, 3.68, 34.16], [-5.67, 1.84, 34.16], [-4.71, 4.7, 34.1], [-6.64, 6.63, 32.71], [-5.66, 3.73, 31.52], [-3.74, 5.64, 31.52], [-0.85, 4.67, 31.72]], "relaxed_positions_A": [[-3.82, 7.61, 7.57], [-1.91, 1.88, 7.35], [-3.82, 3.79, 7.57], [-1.91, 5.69, 7.35], [-1.91, 1.88, 10.1], [-3.82, 3.79, 10.21], [-1.91, 5.7, 10.1], [-3.82, 7.6, 10.21], [-3.82, 3.79, 12.91], [-1.91, 5.7, 12.91], [-3.82, 7.6, 12.91], [-1.91, 1.88, 12.91], [-1.91, 5.7, 15.61], [-3.82, 7.61, 15.61], [-1.91, 1.88, 15.61], [-3.82, 3.79, 15.61], [-3.82, 7.61, 18.31], [-1.91, 1.89, 18.31], [-3.82, 3.8, 18.31], [-1.91, 5.7, 18.31], [-1.91, 1.89, 21.01], [-3.82, 3.8, 21.01], [-1.91, 5.71, 21.01], [-3.82, 7.62, 21.01], [-3.82, 3.81, 23.71], [-1.91, 5.71, 23.71], [-3.82, 7.62, 23.71], [-1.91, 1.9, 23.71], [-1.96, 5.84, 26.34], [-3.9, 0.05, 26.37], [-1.88, 1.8, 26.43], [-3.75, 3.77, 26.47], [-3.86, 0.17, 28.95], [-1.75, 1.79, 29.14], [-0.04, 3.99, 28.95], [-2.07, 5.85, 29.03], [-0.0, 7.61, 7.57], [-5.73, 1.88, 7.35], [-0.0, 3.79, 7.57], [-5.73, 5.69, 7.35], [-5.73, 1.88, 10.1], [-0.0, 3.79, 10.21], [-5.73, 5.7, 10.1], [-0.0, 7.6, 10.21], [-7.64, 3.79, 12.91], [-5.73, 5.7, 12.91], [-7.64, 7.6, 12.91], [-5.73, 1.88, 12.91], [-5.73, 5.7, 15.61], [-7.64, 7.61, 15.61], [-5.73, 1.88, 15.61], [-7.64, 3.79, 15.61], [-7.64, 7.61, 18.31], [-5.73, 1.89, 18.31], [-7.64, 3.8, 18.31], [-5.73, 5.7, 18.31], [-5.73, 1.89, 21.01], [-7.64, 3.8, 21.01], [-5.73, 5.71, 21.01], [-7.64, 7.62, 21.01], [-7.64, 3.81, 23.71], [-5.73, 5.71, 23.71], [-7.64, 7.62, 23.71], [-5.73, 1.9, 23.71], [-5.7, 5.61, 26.43], [-7.57, 7.59, 26.47], [-5.78, 2.03, 26.34], [-0.08, 3.86, 26.37], [-7.39, 7.34, 29.37], [-5.89, 2.04, 29.03], [-3.57, 3.52, 29.37], [-5.57, 5.61, 29.14], [-2.81, 2.82, 42.85], [-1.79, 7.63, 41.6], [-7.62, 1.81, 41.61], [-4.71, 0.9, 41.93], [-2.8, 2.81, 40.46], [-3.74, 7.56, 39.17], [-1.86, 5.69, 39.17], [-0.88, 0.9, 39.04], [-2.79, 2.81, 37.81], [-1.85, 7.57, 36.51], [-7.55, 1.87, 36.51], [-4.7, 0.9, 36.51], [-2.79, 2.81, 35.19], [-3.7, 7.52, 33.97], [-1.87, 5.71, 33.96], [-0.88, 0.9, 33.9], [-2.78, 2.8, 32.51], [-1.87, 7.61, 31.32], [-7.63, 1.91, 31.31], [-4.7, 0.91, 31.53], [-6.63, 6.64, 42.85], [-5.61, 3.81, 41.6], [-3.8, 5.62, 41.61], [-0.89, 4.72, 41.93], [-6.61, 6.62, 40.46], [-7.56, 3.75, 39.17], [-5.68, 1.87, 39.17], [-4.7, 4.72, 39.04], [-6.61, 6.63, 37.81], [-5.67, 3.75, 36.51], [-3.73, 5.69, 36.51], [-0.88, 4.72, 36.51], [-6.61, 6.63, 35.19], [-7.51, 3.71, 33.97], [-5.69, 1.89, 33.96], [-4.7, 4.72, 33.9], [-6.6, 6.62, 32.51], [-5.69, 3.79, 31.32], [-3.81, 5.73, 31.31], [-0.88, 4.72, 31.53]], "largest_force_eV_per_A": 0.051}, "run_times": ["structure search with the learned potential PET-MAD and D3 (112 atoms): 148 s on 16 vCPUs (AMD EPYC).", "r²SCAN+rVV10 potentials and edges of a bulk crystal in our DFT code (4 atoms): 10 s on 16 vCPUs (AMD EPYC).", "HSE06 band edges of a bulk crystal in our DFT code (4 atoms): 18 s on 16 vCPUs (AMD EPYC).", "r²SCAN+rVV10 relaxation of a slab in our DFT code, 3 runs (112 atoms): 3,237 to 4,592 s each on 16 vCPUs (Intel Xeon).", "r²SCAN+rVV10 relaxation of a slab in our DFT code, 4 runs (40 to 112 atoms): 71 to 455 s each on 16 vCPUs (Intel Xeon).", "r²SCAN+rVV10 single point of a slab in our DFT code (112 atoms): 1,714 s on 60 vCPUs (Intel Xeon).", "r²SCAN+rVV10 single point of a slab in our DFT code, 3 runs (40 to 72 atoms): 33 to 243 s each on 16 vCPUs (AMD EPYC, Intel Xeon).", "r²SCAN+rVV10 single point of a slab in our DFT code (112 atoms): 413 s on 60 vCPUs (Intel Xeon)."]}